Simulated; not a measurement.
{"material": "Fm-3m YSe(100) on P-3m1 Nd₂O₂S(0001)", "family": "metals on semiconductors and insulators", "design": {"substrate": "Nd2O2S", "film": "YSe", "fit": 1}, "method": "One abrupt interface between two stoichiometric slabs in vacuum, at 0 K, with the film strained to the substrate. Indices are on the axes of each space group's standard setting. Each crystal was relaxed beforehand in r²SCAN+rVV10 in VASP. The learned potential PET-MAD ranked its faces and endings, and with D3 chose the arrangement, and but for magnetic metals and some other magnets set the film's thinning and inner displacements and each slab's far face, which DFT holds as they are. r²SCAN+rVV10 in our DFT code (PAW, 480 eV, dipole correction) relaxed up to 6 Å on each side of the interface, and the same atoms of each slab alone, for up to three pairs of endings. The values are those of the pair with the highest work of separation less the cost of its two cuts, which is the potential's less what the bare slabs gain in DFT. Band edges are those of the unstrained bulk crystals in HSE06, plus any spin–orbit shift from r²SCAN in VASP, lined up by the atoms' potentials in each slab's middle, and followed to the interface along any field there.", "check_against_measurements": {"summary": "The barriers were compared with published measurements on 249 pairs, whatever face was measured and with a pair's two barriers related by its measured gap, and were 0.45 eV off for electrons and 0.53 for holes (root mean square), with the largest misses on wide gaps. Their differences between two substrates under one metal beat predicting none, though for electrons only narrowly without the gaps of over 5 eV, but those between two metals on one substrate didn't: they were 0.44 eV off against 0.38, though 70% of those measured at 0.2 eV or more had the right sign. The works were compared with those of 62 pairs, mostly from liquid drops on ceramics or glass and then raised by 28% (the median by which the solid metals' calculated surface energies exceed their liquids' measured surface tensions), and were 0.76 J/m² too high on average, most of all on nitrides, SiC and diamond, and their differences were worse than predicting none (1.04 against 0.54 J/m²). The dipole is unchecked. Where two metals' barriers were calculated to differ by 0.65 eV or more, the measured difference was typically a third of that, so a ranking of metals is the calculation's, and may not hold in real contacts. The 25 electron barriers that were calculated at 0.6 eV or less, with 1.5 eV or more for holes, were 0.5 eV too low on average. About a fifth of the library was added after this comparison: most of its magnets, ordered alloys and semimetals, every crystal of over 24 atoms, and those with Pr, Nd or a noble gas. Eleven electron barriers with those metals, seven of them Cr's, were then 0.77 eV off, or 0.43 without Cr on BN, which was 2.2 eV too low. Three more were stopped unfinished.", "properties": {"electron barrier": {"bar": "missed, with an error in a change of substrate of 0.63 eV, against a bar of 0.40 and 1.31 for predicting no change", "least_change_taken_as_resolved": "0.65 eV"}, "hole barrier": {"bar": "missed, with an error in a change of substrate of 0.80 eV, against a bar of 0.40 and 1.71 for predicting no change", "least_change_taken_as_resolved": "0.8 eV"}}, "failed": {"a barrier's change between two metals on one substrate": "an error of 0.44 eV, against a bar of 0.40 and 0.38 for predicting no change", "work of separation": "an error in a change of 1.04 J/m², against a bar of 0.45 and 0.54 for predicting no change"}}, "known_limit": "Against measurements of liquid metals on crystals with a gap, this method's works of separation did worse than predicting no change. They are those of ideal, clean faces, and can be many times the measured ones, above all on diamond, SiC and nitrides.", "warnings": ["The 4f electrons of Nd are held in the core, as for a trivalent atom, by pslibrary's PAW files with an added f projector that was set by agreement with VASP.", "In real Nd₂O₂S, 4f levels can lie inside this gap, which may then be narrower by half an eV or more, and neither code has them.", "Nothing tests how far the two crystals would react in time, or whether this interface could be grown. Other faces, endings or oxygen contents can give very different values."], "caution": "Some of these results are doubtful; see the notes after them.", "substrate": {"formula": "Nd2O2S", "space_group": "P-3m1", "lattice_lengths_A": [3.958, 3.958, 6.808], "face": "(0001)", "cells_in_the_ending": 1, "outer_planes_before_relaxing": "O, Nd at 0.6 Å, S at 2.5 Å", "on_the_relaxed_bare_face": "each element's outermost atom lies at a depth of 0.0 Å for O, 0.6 Å for Nd and 2.5 Å for S", "hse06_gap_eV": 3.89, "r2scan_rvv10_gap_without_spin_orbit_coupling_eV": 3.18, "spin_orbit_coupling_included": true, "bare_ionisation_energy_eV": 5.62, "bare_electron_affinity_eV": 1.73}, "film": {"formula": "YSe", "space_group": "Fm-3m", "lattice_lengths_A": [5.742, 5.742, 5.742], "face": "(100)", "cells_in_the_ending": 1, "outer_planes_before_relaxing": "YSe, YSe at 2.9 Å", "on_the_relaxed_bare_face": "each element's outermost atom lies at a depth of 0.0 Å for Se and 0.5 Å for Y", "note": "The lattice lengths are the unstrained crystal's, and the bare levels the strained film's.", "bare_work_function_eV": 2.76}, "fit": "5 cells of YSe(100) on 6 of Nd₂O₂S(0001), with [011] along [11-20], in 81.4 Å² and 140 atoms; the film is strained by +1.3% and −2.5% in the plane and +0.4% along its normal", "values": {"electron_barrier_eV": 0.58, "hole_barrier_eV": 3.31, "work_of_separation_J_per_m2": 0.89, "shortest_distance_across_A": 2.18, "interface_dipole_eV": 0.45}, "standard_errors": {}, "definitions": {"electron_barrier_eV": "The substrate's conduction edge less the Fermi level.", "hole_barrier_eV": "The Fermi level less the substrate's valence edge.", "work_of_separation_J_per_m2": "The energy to part the interface into two relaxed slabs, with the film still strained.", "shortest_distance_across_A": "The shortest distance between an atom of the substrate and one of the film.", "interface_dipole_eV": "How far joining raises the film's levels against the substrate's, from where a common vacuum level puts them."}, "search": ["the learned potential PET-MAD, with D3's dispersion, relaxed 32 placings, and has a work of separation of 0.86 J/m² for this one", "Nd₂O₂S ends, before relaxing and in one cell of its face, in O, Nd at 0.6 Å, S at 2.5 Å", "YSe ends, before relaxing and in one cell of its face, in YSe, YSe at 2.9 Å", "the potential has no spin, and was given La in place of Nd"], "other_endings": [], "bonding": "shortest distance across 2.18 Å (Y–O, the film's atom first); contacts within 1.17 times their covalent radii and 0.7 Å of both atoms' shortest: Y–O 6.1 per nm² at 2.18–2.56 Å, Se–Nd 6.1 per nm² at 3.04–3.43 Å", "structure": {"cell_A": [[3.958, 0.0, 0.0], [0.0, 20.564, 0.0], [0.0, 0.0, 48.0]], "symbols": "O Nd S Nd O O Nd S Nd O O Nd S Nd O O Nd S Nd O O Nd S Nd O O Nd S Nd O O Nd S Nd O O Nd S Nd O O Nd S Nd O O Nd S Nd O O Nd S Nd O O Nd S Nd O O Nd S Nd O O Nd S Nd O O Nd S Nd O O Nd S Nd O O Nd S Nd O O Nd S Nd O Y Se Y Se Y Se Y Se Y Se Y Se Y Se Y Se Y Se Y Se Y Se Y Se Y Se Y Se Y Se Y Se Y Se Y Se Y Se Y Se Y Se Y Se Y Se Y Se Y Se", "substrate_atoms": 90, "positions_from_the_learned_potential_A": [[3.95, 2.28, 7.37], [1.97, 1.14, 7.96], [3.95, 0.0, 9.96], [3.95, 2.28, 11.94], [1.98, 1.14, 12.61], [3.96, 2.28, 14.37], [1.98, 1.14, 14.98], [0.0, 0.0, 16.89], [3.96, 2.28, 18.8], [1.98, 1.14, 19.42], [3.96, 2.28, 21.18], [1.97, 1.15, 21.77], [3.91, 20.45, 23.64], [3.94, 2.19, 25.32], [1.98, 1.17, 25.94], [1.97, 5.71, 7.37], [3.95, 4.57, 7.96], [1.97, 3.43, 9.96], [1.97, 5.71, 11.94], [-0.0, 4.57, 12.61], [1.98, 5.71, 14.37], [-0.0, 4.57, 14.98], [1.98, 3.43, 16.89], [1.98, 5.71, 18.8], [-0.0, 4.57, 19.42], [1.98, 5.71, 21.18], [3.95, 4.6, 21.79], [1.96, 3.6, 23.75], [1.83, 5.53, 26.05], [3.59, 3.91, 26.8], [3.95, 9.14, 7.37], [1.97, 7.99, 7.96], [3.95, 6.86, 9.96], [3.95, 9.14, 11.94], [1.98, 8.0, 12.61], [3.96, 9.14, 14.37], [1.98, 8.0, 14.98], [-0.0, 6.85, 16.89], [3.96, 9.14, 18.8], [1.98, 8.0, 19.42], [3.96, 9.14, 21.18], [1.97, 7.98, 21.84], [3.94, 6.83, 23.88], [3.81, 9.04, 25.82], [3.61, 6.89, 26.87], [1.97, 12.56, 7.37], [3.95, 11.42, 7.96], [1.97, 10.28, 9.96], [1.97, 12.56, 11.94], [3.96, 11.42, 12.61], [1.98, 12.57, 14.37], [3.96, 11.42, 14.98], [1.98, 10.28, 16.89], [1.98, 12.57, 18.8], [3.96, 11.42, 19.42], [1.98, 12.57, 21.18], [3.95, 11.42, 21.83], [1.89, 10.28, 24.0], [1.95, 12.63, 25.94], [3.76, 11.34, 26.7], [3.95, 15.99, 7.37], [1.97, 14.85, 7.96], [3.95, 13.71, 9.96], [3.95, 15.99, 11.94], [1.98, 14.85, 12.61], [-0.0, 15.99, 14.37], [1.98, 14.85, 14.98], [-0.0, 13.71, 16.89], [-0.0, 15.99, 18.8], [1.98, 14.85, 19.42], [-0.0, 15.99, 21.18], [1.99, 14.85, 21.83], [0.04, 13.75, 23.98], [0.25, 16.18, 25.86], [2.52, 14.95, 26.71], [1.97, 19.42, 7.37], [3.95, 18.28, 7.96], [1.97, 17.14, 9.96], [1.97, 19.42, 11.94], [3.96, 18.28, 12.61], [1.98, 19.42, 14.37], [3.96, 18.28, 14.98], [1.98, 17.14, 16.89], [1.98, 19.42, 18.8], [3.96, 18.28, 19.42], [1.98, 19.42, 21.18], [0.01, 18.27, 21.78], [2.12, 17.12, 23.9], [1.86, 19.55, 25.65], [3.79, 18.65, 26.68], [3.48, 6.92, 40.23], [1.5, 4.86, 40.63], [1.5, 4.86, 37.65], [3.48, 6.91, 37.5], [3.48, 6.92, 34.71], [1.5, 4.86, 34.71], [1.51, 4.9, 31.93], [3.49, 6.94, 31.9], [3.55, 7.04, 29.06], [1.55, 5.0, 29.11], [3.48, 2.8, 40.23], [1.5, 0.75, 40.63], [1.5, 0.74, 37.65], [3.48, 2.8, 37.5], [3.48, 2.81, 34.71], [1.5, 0.75, 34.71], [1.49, 0.72, 31.85], [3.48, 2.81, 31.76], [3.49, 2.99, 28.82], [1.48, 0.75, 28.93], [3.48, 19.26, 40.23], [1.5, 17.2, 40.63], [1.5, 17.2, 37.65], [3.48, 19.25, 37.5], [3.48, 19.26, 34.71], [1.5, 17.2, 34.71], [1.47, 17.17, 31.84], [3.46, 19.24, 31.79], [3.49, 19.12, 28.89], [1.4, 17.07, 28.94], [3.48, 15.14, 40.23], [1.5, 13.09, 40.63], [1.5, 13.08, 37.65], [3.48, 15.14, 37.5], [3.48, 15.15, 34.71], [1.5, 13.09, 34.71], [1.49, 13.07, 31.88], [3.45, 15.12, 31.85], [3.3, 15.03, 29.03], [1.44, 13.03, 29.02], [3.48, 11.03, 40.23], [1.5, 8.97, 40.63], [1.5, 8.97, 37.65], [3.48, 11.03, 37.5], [3.48, 11.03, 34.71], [1.5, 8.98, 34.71], [1.51, 8.99, 31.73], [3.48, 11.03, 31.84], [3.51, 11.04, 28.97], [1.57, 9.05, 28.6]], "relaxed_positions_A": [[3.95, 2.28, 7.37], [1.97, 1.14, 7.96], [3.95, 0.0, 9.96], [3.95, 2.28, 11.94], [1.98, 1.14, 12.61], [3.96, 2.28, 14.37], [1.98, 1.14, 14.98], [0.0, 0.0, 16.89], [3.96, 2.28, 18.8], [1.98, 1.14, 19.42], [3.96, 2.28, 21.18], [1.97, 1.14, 21.75], [3.92, 20.46, 23.53], [3.94, 2.17, 25.25], [1.97, 1.14, 25.76], [1.97, 5.71, 7.37], [3.95, 4.57, 7.96], [1.97, 3.43, 9.96], [1.97, 5.71, 11.94], [0.0, 4.57, 12.61], [1.98, 5.71, 14.37], [0.0, 4.57, 14.98], [1.98, 3.43, 16.89], [1.98, 5.71, 18.8], [0.0, 4.57, 19.42], [1.98, 5.71, 21.18], [3.95, 4.61, 21.78], [1.95, 3.56, 23.65], [1.84, 5.57, 25.9], [3.63, 3.93, 26.62], [3.95, 9.14, 7.37], [1.97, 7.99, 7.96], [3.95, 6.86, 9.96], [3.95, 9.14, 11.94], [1.98, 8.0, 12.61], [3.96, 9.14, 14.37], [1.98, 8.0, 14.98], [0.0, 6.85, 16.89], [3.96, 9.14, 18.8], [1.98, 8.0, 19.42], [3.96, 9.14, 21.18], [1.97, 7.99, 21.83], [3.95, 6.82, 23.74], [3.79, 9.03, 25.68], [3.66, 6.87, 26.69], [1.97, 12.56, 7.37], [3.95, 11.42, 7.96], [1.97, 10.28, 9.96], [1.97, 12.56, 11.94], [3.96, 11.42, 12.61], [1.98, 12.57, 14.37], [3.96, 11.42, 14.98], [1.98, 10.28, 16.89], [1.98, 12.57, 18.8], [3.96, 11.42, 19.42], [1.98, 12.57, 21.18], [3.95, 11.4, 21.83], [1.91, 10.29, 23.79], [1.95, 12.6, 25.78], [3.78, 11.36, 26.5], [3.95, 15.99, 7.37], [1.97, 14.85, 7.96], [3.95, 13.71, 9.96], [3.95, 15.99, 11.94], [1.98, 14.85, 12.61], [0.0, 15.99, 14.37], [1.98, 14.85, 14.98], [0.0, 13.71, 16.89], [0.0, 15.99, 18.8], [1.98, 14.85, 19.42], [0.0, 15.99, 21.18], [1.99, 14.83, 21.81], [0.04, 13.74, 23.84], [0.22, 16.16, 25.75], [2.44, 14.91, 26.46], [1.97, 19.42, 7.37], [3.95, 18.28, 7.96], [1.97, 17.14, 9.96], [1.97, 19.42, 11.94], [3.96, 18.28, 12.61], [1.98, 19.42, 14.37], [3.96, 18.28, 14.98], [1.98, 17.14, 16.89], [1.98, 19.42, 18.8], [3.96, 18.28, 19.42], [1.98, 19.42, 21.18], [0.01, 18.27, 21.76], [2.08, 17.13, 23.77], [1.87, 19.51, 25.5], [3.82, 18.66, 26.43], [3.51, 6.97, 40.03], [1.53, 4.92, 40.44], [1.53, 4.91, 37.46], [3.51, 6.97, 37.31], [3.51, 6.98, 34.51], [1.53, 4.92, 34.51], [1.54, 4.96, 31.72], [3.53, 7.0, 31.71], [3.6, 7.11, 28.86], [1.6, 5.06, 28.89], [3.51, 2.86, 40.03], [1.53, 0.8, 40.44], [1.53, 0.8, 37.46], [3.51, 2.86, 37.31], [3.51, 2.86, 34.51], [1.53, 0.81, 34.51], [1.53, 0.79, 31.6], [3.52, 2.88, 31.61], [3.54, 3.04, 28.67], [1.54, 0.82, 28.7], [3.51, 19.31, 40.03], [1.53, 17.25, 40.44], [1.53, 17.25, 37.46], [3.51, 19.31, 37.31], [3.51, 19.31, 34.51], [1.53, 17.26, 34.51], [1.5, 17.21, 31.57], [3.49, 19.29, 31.6], [3.56, 19.2, 28.66], [1.47, 17.13, 28.64], [3.51, 15.2, 40.03], [1.53, 13.14, 40.44], [1.53, 13.14, 37.46], [3.51, 15.19, 37.31], [3.51, 15.2, 34.51], [1.53, 13.14, 34.51], [1.53, 13.15, 31.64], [3.49, 15.18, 31.68], [3.33, 15.07, 28.86], [1.46, 13.06, 28.78], [3.51, 11.08, 40.03], [1.53, 9.03, 40.44], [1.53, 9.02, 37.46], [3.51, 11.08, 37.31], [3.51, 11.09, 34.51], [1.53, 9.03, 34.51], [1.55, 9.03, 31.51], [3.52, 11.09, 31.66], [3.55, 11.05, 28.76], [1.61, 9.08, 28.33]], "largest_force_eV_per_A": 0.045}, "notes_on_the_results": {"warnings": ["The slab of Nd₂O₂S carries a field, by which its levels are put 0.12 eV higher at the interface than in its middle. The values are less sure for that.", "The joined cell has rearranged, moving an atom of O in Nd₂O₂S by 2.1 Å, and another search could end elsewhere."]}, "run_times": ["structure search with the learned potential PET-MAD and D3 (140 atoms): 253 s on 16 vCPUs (AMD EPYC).", "r²SCAN+rVV10 potentials and edges of a bulk crystal in our DFT code (5 atoms): 6 s on 16 vCPUs (AMD EPYC).", "HSE06 band edges of a bulk crystal in our DFT code (5 atoms): 36 s on 16 vCPUs (AMD EPYC).", "r²SCAN+rVV10 relaxation of a slab in our DFT code, 3 runs (50 to 140 atoms): 142 to 1,187 s each on 16 vCPUs (Intel Xeon).", "r²SCAN+rVV10 single point of a slab in our DFT code, 3 runs (50 to 140 atoms): 63 to 1,117 s each on 16 vCPUs (Intel Xeon)."]}